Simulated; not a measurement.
{"material": "Fm-3m Au(111) on P-3m1 CaMg₂N₂(0001)", "family": "metals on semiconductors and insulators", "design": {"substrate": "CaMg2N2", "film": "Au", "fit": 1}, "method": "One abrupt interface between two stoichiometric slabs in vacuum, at 0 K, with the film strained to the substrate. Each crystal was relaxed beforehand in r²SCAN+rVV10 in VASP. The learned potential PET-MAD ranked its faces and endings, and with D3 chose the arrangement, and but for a ferromagnet set the film's thinning and inner displacements and each slab's far face, which DFT holds as they are. r²SCAN+rVV10 in our DFT code (PAW, 480 eV, dipole correction) relaxed up to 6 Å on each side of the interface, and the same atoms of each slab alone, for up to three pairs of endings. The values are those of the pair with the highest work of separation less what its two cuts cost in the potential. Band edges are those of the unstrained bulk crystals in HSE06, plus any spin–orbit shift from r²SCAN in VASP, lined up by the atoms' potentials in each slab's middle, and followed to the interface along any field there.", "check_against_measurements": {"summary": "The barriers were compared with published measurements on 249 pairs, whatever face was measured and with a pair's two barriers related by its measured gap, and were 0.45 eV off for electrons and 0.53 for holes (root mean square), with the largest misses on wide gaps. Their differences between two substrates under one metal beat predicting none, though for electrons only narrowly without the gaps of over 5 eV, but those between two metals on one substrate didn't: they were 0.44 eV off against 0.38, though 70% of those measured at 0.2 eV or more had the right sign. The works were compared with those of 62 pairs, mostly from liquid drops on ceramics or glass and then raised by 28% (the median by which the solid metals' calculated surface energies exceed their liquids' measured surface tensions), and were 0.76 J/m² too high on average, most of all on nitrides, SiC and diamond, and their differences were worse than predicting none (1.04 against 0.54 J/m²). The dipole is unchecked. Where two metals' barriers were calculated to differ by 0.65 eV or more, the measured difference was typically a third of that, so a ranking of metals is the calculation's, and may not hold in real contacts. The 25 electron barriers that were calculated at 0.6 eV or less, with 1.5 eV or more for holes, were 0.5 eV too low on average. About a fifth of the library was added after this comparison: most of its magnets, ordered alloys and semimetals, every crystal of over 24 atoms, and those with Pr, Nd or a noble gas. Eleven electron barriers with those metals, seven of them Cr's, were then 0.77 eV off, or 0.43 without Cr on BN, which was 2.2 eV too low. Three more were stopped unfinished.", "properties": {"electron barrier": {"bar": "missed, with an error in a change of substrate of 0.63 eV, against a bar of 0.40 and 1.31 for predicting no change", "least_change_taken_as_resolved": "0.65 eV"}, "hole barrier": {"bar": "missed, with an error in a change of substrate of 0.80 eV, against a bar of 0.40 and 1.71 for predicting no change", "least_change_taken_as_resolved": "0.8 eV"}}, "failed": {"a barrier's change between two metals on one substrate": "an error of 0.44 eV, against a bar of 0.40 and 0.38 for predicting no change", "work of separation": "an error in a change of 1.04 J/m², against a bar of 0.45 and 0.54 for predicting no change"}}, "warnings": ["Nothing tests whether the two crystals would react, or whether this interface could be grown. Other faces, endings or oxygen contents can give very different values."], "caution": "Some of these results are doubtful; see the notes after them.", "substrate": {"formula": "CaMg2N2", "space_group": "P-3m1", "lattice_lengths_A": [3.523, 3.523, 6.041], "face": "(0001)", "cells_in_the_ending": 1, "outer_planes_before_relaxing": "Mg, N at 0.6 Å, Ca at 2.2 Å", "hse06_gap_eV": 3.31, "spin_orbit_coupling_included": false, "bare_ionisation_energy_eV": 3.78, "bare_electron_affinity_eV": 0.47}, "film": {"formula": "Au", "space_group": "Fm-3m", "lattice_lengths_A": [4.112, 4.112, 4.112], "face": "(111)", "cells_in_the_ending": 1, "outer_planes_before_relaxing": "Au, Au at 2.4 Å", "bare_work_function_eV": 5.24}, "fit": "13 cells of Au(111) on 9 of CaMg₂N₂(0001), with [4-1-3] along [11-20], in 96.7 Å² and 200 atoms; the film is strained by +0.8% and +0.8% in the plane and −1.2% along its normal", "values": {"electron_barrier_eV": 2.74, "hole_barrier_eV": 0.57, "work_of_separation_J_per_m2": 1.35, "shortest_distance_across_A": 2.67, "interface_dipole_eV": 2.03}, "standard_errors": {}, "definitions": {"electron_barrier_eV": "The substrate's conduction edge less the Fermi level.", "hole_barrier_eV": "The Fermi level less the substrate's valence edge.", "work_of_separation_J_per_m2": "The energy to part the interface into two relaxed slabs, with the film still strained.", "shortest_distance_across_A": "The shortest distance between an atom of the substrate and one of the film.", "interface_dipole_eV": "How far joining raises the film's levels against the substrate's, from where a common vacuum level puts them."}, "search": ["the learned potential PET-MAD, with D3's dispersion, relaxed 32 placings, and has a work of separation of 1.48 J/m² for this one", "CaMg₂N₂ ends, before relaxing and in one cell of its face, in Mg, N at 0.6 Å, Ca at 2.2 Å"], "other_endings": [], "bonding": "shortest distance across 2.67 Å (Au–Mg, the film's atom first); contacts within 1.17 times their covalent radii and 0.7 Å of both atoms' shortest: Au–Mg 22.7 per nm² at 2.67–3.18 Å", "structure": {"cell_A": [[10.569, 0.0, 0.0], [-5.285, 9.153, 0.0], [0.0, 0.0, 43.2]], "symbols": "Mg N Ca N Mg Mg N Ca N Mg Mg N Ca N Mg Mg N Ca N Mg Mg N Ca N Mg Mg N Ca N Mg Mg N Ca N Mg Mg N Ca N Mg Mg N Ca N Mg Mg N Ca N Mg Mg N Ca N Mg Mg N Ca N Mg Mg N Ca N Mg Mg N Ca N Mg Mg N Ca N Mg Mg N Ca N Mg Mg N Ca N Mg Mg N Ca N Mg Mg N Ca N Mg Mg N Ca N Mg Mg N Ca N Mg Mg N Ca N Mg Mg N Ca N Mg Mg N Ca N Mg Mg N Ca N Mg Mg N Ca N Mg Mg N Ca N Mg Au Au Au Au Au Au Au Au Au Au Au Au Au Au Au Au Au Au Au Au Au Au Au Au Au Au Au Au Au Au Au Au Au Au Au Au Au Au Au Au Au Au Au Au Au Au Au Au Au Au Au Au Au Au Au Au Au Au Au Au Au Au Au Au Au", "substrate_atoms": 135, "positions_from_the_learned_potential_A": [[1.76, 1.02, 7.38], [0.0, 2.04, 7.97], [0.01, 0.0, 9.58], [1.76, 1.02, 11.2], [0.0, 2.03, 11.75], [1.76, 1.02, 13.44], [-0.0, 2.03, 14.0], [0.0, 0.0, 15.61], [1.76, 1.02, 17.23], [-0.0, 2.03, 17.79], [1.76, 1.02, 19.49], [-0.0, 2.03, 19.99], [-0.0, 0.01, 21.68], [1.77, 1.03, 23.14], [0.0, 2.06, 23.9], [0.0, 4.07, 7.38], [-1.76, 5.09, 7.97], [-1.75, 3.06, 9.58], [0.0, 4.07, 11.2], [-1.76, 5.09, 11.75], [-0.0, 4.07, 13.44], [-1.76, 5.09, 14.0], [-1.76, 3.05, 15.61], [-0.0, 4.07, 17.23], [-1.76, 5.09, 17.79], [0.0, 4.07, 19.49], [-1.76, 5.08, 19.99], [-1.76, 3.05, 21.67], [0.01, 4.06, 23.15], [-1.77, 5.07, 23.91], [-1.76, 7.12, 7.38], [-3.52, 8.14, 7.97], [-3.52, 6.11, 9.58], [-1.76, 7.12, 11.2], [-3.52, 8.14, 11.75], [-1.76, 7.12, 13.44], [-3.52, 8.14, 14.0], [-3.52, 6.1, 15.61], [-1.76, 7.12, 17.23], [-3.52, 8.14, 17.79], [-1.76, 7.12, 19.49], [-3.52, 8.14, 19.99], [-3.51, 6.1, 21.67], [-1.77, 7.11, 23.14], [-3.53, 8.16, 23.88], [5.28, 1.02, 7.38], [3.52, 2.04, 7.97], [3.53, 0.0, 9.58], [5.29, 1.02, 11.2], [3.52, 2.03, 11.75], [5.28, 1.02, 13.44], [3.52, 2.03, 14.0], [3.52, 0.0, 15.61], [5.28, 1.02, 17.23], [3.52, 2.03, 17.79], [5.28, 1.02, 19.49], [3.52, 2.04, 19.99], [-1.76, 9.15, 21.67], [5.3, 1.0, 23.14], [3.56, 2.03, 23.88], [3.52, 4.07, 7.38], [1.76, 5.09, 7.97], [1.77, 3.06, 9.58], [3.52, 4.07, 11.2], [1.76, 5.09, 11.75], [3.52, 4.07, 13.44], [1.76, 5.09, 14.0], [1.76, 3.05, 15.61], [3.52, 4.07, 17.23], [1.76, 5.09, 17.79], [3.52, 4.07, 19.49], [1.76, 5.09, 20.0], [1.76, 3.04, 21.67], [3.54, 4.07, 23.2], [1.77, 5.05, 23.92], [1.76, 7.12, 7.38], [0.0, 8.14, 7.97], [0.01, 6.11, 9.58], [1.76, 7.12, 11.2], [0.0, 8.14, 11.75], [1.76, 7.12, 13.44], [-0.0, 8.14, 14.0], [-0.0, 6.1, 15.61], [1.76, 7.12, 17.23], [-0.0, 8.14, 17.79], [1.76, 7.12, 19.49], [0.0, 8.14, 19.99], [-0.01, 6.09, 21.68], [1.76, 7.1, 23.22], [-0.02, 8.1, 23.89], [8.81, 1.02, 7.38], [7.05, 2.04, 7.97], [7.05, 0.0, 9.58], [8.81, 1.02, 11.2], [7.05, 2.03, 11.75], [8.81, 1.02, 13.44], [7.05, 2.03, 14.0], [7.05, 0.0, 15.61], [8.81, 1.02, 17.23], [7.05, 2.03, 17.79], [8.81, 1.01, 19.49], [7.05, 2.04, 19.99], [7.04, 0.01, 21.67], [8.81, 1.02, 23.16], [7.06, 2.03, 23.91], [7.05, 4.07, 7.38], [5.29, 5.09, 7.97], [5.29, 3.06, 9.58], [7.05, 4.07, 11.2], [5.29, 5.09, 11.75], [7.05, 4.07, 13.44], [5.28, 5.09, 14.0], [5.28, 3.05, 15.61], [7.05, 4.07, 17.23], [5.28, 5.09, 17.79], [7.05, 4.07, 19.49], [5.28, 5.09, 20.0], [5.3, 3.05, 21.67], [7.05, 4.07, 23.14], [5.32, 5.09, 23.92], [5.28, 7.12, 7.38], [3.52, 8.14, 7.97], [3.53, 6.11, 9.58], [5.29, 7.12, 11.2], [3.52, 8.14, 11.75], [5.28, 7.12, 13.44], [3.52, 8.14, 14.0], [3.52, 6.1, 15.61], [5.28, 7.12, 17.23], [3.52, 8.14, 17.79], [5.28, 7.12, 19.49], [3.52, 8.13, 20.0], [3.52, 6.1, 21.69], [5.27, 7.13, 23.2], [3.51, 8.16, 23.92], [9.2, 1.53, 35.82], [-1.78, 3.18, 33.42], [7.57, 2.0, 31.08], [9.19, 1.52, 28.73], [-1.79, 3.15, 26.3], [6.35, 0.83, 35.82], [5.95, 2.47, 33.42], [4.72, 1.3, 31.08], [6.39, 0.85, 28.76], [5.86, 2.53, 26.38], [3.1, 7.87, 35.82], [7.98, 0.36, 33.42], [1.47, 8.34, 31.08], [3.12, 7.85, 28.62], [7.99, 0.43, 26.3], [3.51, 0.13, 35.82], [3.1, 1.77, 33.42], [1.88, 0.6, 31.08], [3.51, 0.12, 28.82], [2.99, 1.71, 26.49], [0.26, 7.17, 35.82], [-0.15, 8.81, 33.42], [-1.38, 7.64, 31.08], [0.31, 7.17, 28.72], [-0.15, 8.93, 26.45], [2.29, 5.05, 35.82], [1.88, 6.7, 33.42], [0.66, 5.52, 31.08], [2.27, 5.08, 28.64], [1.89, 6.83, 26.14], [-4.62, 8.57, 35.82], [0.25, 1.06, 33.42], [4.32, 9.04, 31.08], [-4.65, 8.51, 28.75], [0.25, 0.93, 26.4], [-2.59, 6.46, 35.82], [-3.0, 8.1, 33.42], [6.35, 6.93, 31.08], [-2.58, 6.42, 28.78], [-2.91, 8.05, 26.49], [-0.56, 4.35, 35.82], [-0.96, 5.99, 33.42], [-2.19, 4.82, 31.08], [-0.57, 4.36, 28.73], [-0.89, 6.05, 26.37], [1.47, 2.24, 35.82], [1.07, 3.88, 33.42], [-0.16, 2.71, 31.08], [1.42, 2.25, 28.78], [0.96, 3.81, 26.32], [5.13, 5.76, 35.82], [4.73, 7.4, 33.42], [3.5, 6.23, 31.08], [5.1, 5.73, 28.65], [4.86, 7.25, 26.19], [7.17, 3.65, 35.82], [6.76, 5.29, 33.42], [5.53, 4.12, 31.08], [7.16, 3.64, 28.74], [6.85, 5.23, 26.33], [4.32, 2.94, 35.82], [3.91, 4.58, 33.42], [2.69, 3.41, 31.08], [4.28, 2.98, 28.74], [3.75, 4.5, 26.19]], "relaxed_positions_A": [[1.76, 1.02, 7.38], [0.0, 2.04, 7.97], [0.01, 0.0, 9.58], [1.76, 1.02, 11.2], [0.0, 2.03, 11.75], [1.76, 1.02, 13.44], [0.0, 2.03, 14.0], [0.0, 0.0, 15.61], [1.76, 1.02, 17.23], [0.0, 2.03, 17.79], [1.76, 1.02, 19.49], [-0.0, 2.03, 20.03], [-0.01, 0.02, 21.67], [1.76, 1.03, 23.15], [-0.0, 2.05, 23.91], [0.0, 4.07, 7.38], [-1.76, 5.09, 7.97], [-1.75, 3.06, 9.58], [0.0, 4.07, 11.2], [-1.76, 5.09, 11.75], [0.0, 4.07, 13.44], [-1.76, 5.09, 14.0], [-1.76, 3.05, 15.61], [0.0, 4.07, 17.23], [-1.76, 5.09, 17.79], [0.0, 4.07, 19.49], [-1.76, 5.09, 20.03], [-1.76, 3.05, 21.67], [0.01, 4.06, 23.17], [-1.77, 5.07, 23.91], [-1.76, 7.12, 7.38], [-3.52, 8.14, 7.97], [-3.52, 6.11, 9.58], [-1.76, 7.12, 11.2], [-3.52, 8.14, 11.75], [-1.76, 7.12, 13.44], [-3.52, 8.14, 14.0], [-3.52, 6.1, 15.61], [-1.76, 7.12, 17.23], [-3.52, 8.14, 17.79], [-1.76, 7.12, 19.49], [-3.53, 8.13, 20.03], [-3.51, 6.1, 21.67], [-1.77, 7.11, 23.15], [-3.53, 8.17, 23.89], [5.28, 1.02, 7.38], [3.52, 2.04, 7.97], [3.53, 0.0, 9.58], [5.29, 1.02, 11.2], [3.52, 2.03, 11.75], [5.28, 1.02, 13.44], [3.52, 2.03, 14.0], [3.52, 0.0, 15.61], [5.28, 1.02, 17.23], [3.52, 2.03, 17.79], [5.28, 1.02, 19.49], [3.52, 2.04, 20.03], [-1.76, 9.15, 21.66], [5.29, 1.01, 23.15], [3.56, 2.03, 23.89], [3.52, 4.07, 7.38], [1.76, 5.09, 7.97], [1.77, 3.06, 9.58], [3.52, 4.07, 11.2], [1.76, 5.09, 11.75], [3.52, 4.07, 13.44], [1.76, 5.09, 14.0], [1.76, 3.05, 15.61], [3.52, 4.07, 17.23], [1.76, 5.09, 17.79], [3.52, 4.07, 19.49], [1.76, 5.09, 20.05], [1.76, 3.04, 21.67], [3.55, 4.08, 23.23], [1.76, 5.06, 23.92], [1.76, 7.12, 7.38], [0.0, 8.14, 7.97], [0.01, 6.11, 9.58], [1.76, 7.12, 11.2], [0.0, 8.14, 11.75], [1.76, 7.12, 13.44], [0.0, 8.14, 14.0], [0.0, 6.1, 15.61], [1.76, 7.12, 17.23], [0.0, 8.14, 17.79], [1.76, 7.12, 19.49], [0.0, 8.14, 20.03], [-0.01, 6.09, 21.67], [1.76, 7.1, 23.26], [-0.03, 8.11, 23.89], [8.81, 1.02, 7.38], [7.05, 2.04, 7.97], [7.05, 0.0, 9.58], [8.81, 1.02, 11.2], [7.05, 2.03, 11.75], [8.81, 1.02, 13.44], [7.05, 2.03, 14.0], [7.05, 0.0, 15.61], [8.81, 1.02, 17.23], [7.05, 2.03, 17.79], [8.81, 1.02, 19.49], [7.05, 2.03, 20.03], [7.03, 0.01, 21.67], [8.8, 1.03, 23.16], [7.05, 2.04, 23.91], [7.05, 4.07, 7.38], [5.29, 5.09, 7.97], [5.29, 3.06, 9.58], [7.05, 4.07, 11.2], [5.29, 5.09, 11.75], [7.05, 4.07, 13.44], [5.28, 5.09, 14.0], [5.28, 3.05, 15.61], [7.05, 4.07, 17.23], [5.28, 5.09, 17.79], [7.05, 4.07, 19.49], [5.28, 5.09, 20.04], [5.3, 3.05, 21.67], [7.05, 4.07, 23.15], [5.32, 5.09, 23.92], [5.28, 7.12, 7.38], [3.52, 8.14, 7.97], [3.53, 6.11, 9.58], [5.29, 7.12, 11.2], [3.52, 8.14, 11.75], [5.28, 7.12, 13.44], [3.52, 8.14, 14.0], [3.52, 6.1, 15.61], [5.28, 7.12, 17.23], [3.52, 8.14, 17.79], [5.28, 7.12, 19.49], [3.52, 8.13, 20.05], [3.53, 6.1, 21.69], [5.27, 7.14, 23.24], [3.5, 8.18, 23.92], [9.22, 1.5, 35.77], [-1.76, 3.14, 33.37], [7.59, 1.97, 31.03], [9.21, 1.49, 28.71], [-1.79, 3.14, 26.3], [6.37, 0.79, 35.77], [5.97, 2.43, 33.37], [4.74, 1.26, 31.03], [6.41, 0.83, 28.74], [5.81, 2.57, 26.36], [3.12, 7.83, 35.77], [8.0, 0.32, 33.37], [1.49, 8.3, 31.03], [3.14, 7.82, 28.58], [7.98, 0.46, 26.28], [3.53, 0.09, 35.77], [3.12, 1.73, 33.37], [1.9, 0.56, 31.03], [3.52, 0.11, 28.79], [2.97, 1.73, 26.48], [0.28, 7.13, 35.77], [-0.13, 8.77, 33.37], [-1.36, 7.6, 31.03], [0.32, 7.18, 28.69], [-0.15, 8.97, 26.44], [2.31, 5.02, 35.77], [1.9, 6.66, 33.37], [0.68, 5.49, 31.03], [2.27, 5.08, 28.61], [1.9, 6.9, 26.1], [-4.6, 8.54, 35.77], [0.28, 1.03, 33.37], [4.34, 9.01, 31.03], [-4.64, 8.47, 28.73], [0.24, 0.88, 26.39], [-2.57, 6.43, 35.77], [-2.98, 8.07, 33.37], [6.37, 6.9, 31.03], [-2.57, 6.39, 28.74], [-2.9, 8.05, 26.48], [-0.54, 4.31, 35.77], [-0.94, 5.95, 33.37], [-2.17, 4.78, 31.03], [-0.56, 4.35, 28.7], [-0.86, 6.08, 26.35], [1.5, 2.2, 35.77], [1.09, 3.84, 33.37], [-0.14, 2.67, 31.03], [1.42, 2.24, 28.75], [0.92, 3.8, 26.3], [5.15, 5.72, 35.77], [4.75, 7.36, 33.37], [3.52, 6.19, 31.03], [5.11, 5.69, 28.61], [4.89, 7.2, 26.15], [7.19, 3.61, 35.77], [6.78, 5.25, 33.37], [5.56, 4.08, 31.03], [7.17, 3.6, 28.71], [6.9, 5.22, 26.31], [4.34, 2.9, 35.77], [3.93, 4.55, 33.37], [2.71, 3.37, 31.03], [4.28, 2.96, 28.72], [3.68, 4.52, 26.16]], "largest_force_eV_per_A": 0.018}, "notes_on_the_results": {"known_limit": "Against measurements of liquid metals on crystals with a gap, this method's works of separation did worse than predicting no change. They are those of ideal, clean faces, and can be many times the measured ones, above all on diamond, SiC and nitrides. "}, "run_times": ["structure search with the learned potential PET-MAD and D3 (200 atoms): 193 s on 16 vCPUs (AMD EPYC).", "r²SCAN+rVV10 potentials and edges of a bulk crystal in our DFT code (5 atoms): 5 s on 16 vCPUs (AMD EPYC).", "HSE06 band edges of a bulk crystal in our DFT code (5 atoms): 5 s on 16 vCPUs (AMD EPYC).", "r²SCAN+rVV10 relaxation of a slab in our DFT code, 3 runs (65 to 200 atoms): 78 to 558 s each on 16 vCPUs (AMD EPYC, Intel Xeon).", "r²SCAN+rVV10 single point of a slab in our DFT code (200 atoms): 570 s on 60 vCPUs (AMD EPYC).", "r²SCAN+rVV10 single point of a slab in our DFT code, 2 runs (65 to 135 atoms): 105 to 162 s each on 16 vCPUs (AMD EPYC)."]}